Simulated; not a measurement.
{"formula": "BaRh5Sb2", "space_group": "Immm", "property": "orbital make-up of the electronic states", "method": {"name": "r²SCAN, with Löwdin's projections of the states", "program": "our DFT code", "known_error": "In our tests on 61 crystals, our DFT code and VASP agreed within 0.05 eV on a centre and 1 point on a share nine times in ten, but another choice of orbitals often changes a share by 10 to 60% of itself, and typically moves a centre by 0.1 eV, or by 0.3 for an early metal's d and 0.7 for a metal's p."}, "notes": ["Our DFT code projects the states on free atoms' orbitals, made orthogonal by Löwdin's method, and our own script averages over energy, so counts and shares are approximate.", "A shell's centre is the mean energy of the middle 80% of its filled states, over all its element's atoms, and its marks are the means around their 10% and 90% points. Its count includes its share of the bonds, so a formally empty shell has one too.", "Energies are from the Fermi level, and states are counted down to −12 eV, or −17 for Ba 5p, Sb 5s and Sb 5p. A shell may have gaps between its marks, so its centre is a mean and needn't be a level. Weight in a distant band can pull a mark far out, and the centre too.", "Densities of states are of both spins, and are converged to about 5%, except beside narrow peaks and in dips. Those at the Fermi level are averaged over about 0.1 eV, so beside a steep edge they take in its tail.", "The rest of the states lies in shells that aren't named, such as most elements' outer s, or in no orbital, as between the atoms. Most metals' empty p shells aren't projected on, so their neighbours' counts and shares take in part of that weight.", "The empty d shell of Ba is projected on for the shares, and not for the counts.", "The d shell of Ba is wide enough to take in part of the neighbours' states, so its weight at the Fermi level can be too high.", "These states are calculated without spin–orbit coupling, which would split Ba 5p and Sb 5p."], "values": {"filled_shells": {"Ba 5p": {"electrons_per_atom": 5.9, "centre_eV": -13.12, "lower_mark_eV": -13.5, "upper_mark_eV": -11.8}, "Rh 4d": {"electrons_per_atom": 8.5, "centre_eV": -2.14, "lower_mark_eV": -4.3, "upper_mark_eV": -0.6}, "Sb 5s": {"electrons_per_atom": 1.5, "centre_eV": -10.33, "lower_mark_eV": -11.3, "upper_mark_eV": -5.5}, "Sb 5p": {"electrons_per_atom": 3.2, "centre_eV": -4.3, "lower_mark_eV": -5.6, "upper_mark_eV": -1.6}}, "states_at_the_fermi_level_per_eV_per_atom": 0.61, "mean_states_per_eV_per_atom_in_ranges_from_the_fermi_level": {"−1.5 to 0 eV": 1.4, "−0.3 to 0 eV": 0.78, "0 to 0.3 eV": 0.58, "0 to 1.5 eV": 0.53}, "shares_at_the_fermi_level_percent": {"Rh 4d": 74, "Sb 5p": 10, "Ba 5d": 6, "Sb 5s": 2, "the rest": 9}, "states_at_the_fermi_level_per_eV_per_atom_of_its_element": {"Ba 5d": 0.28, "Rh 4d": 0.72, "Sb 5s": 0.046, "Sb 5p": 0.25}}, "structure": {"cell": {"a": 4.062, "b": 7.246, "c": 10.549}, "sites": [["Ba", "2a", 0, 0, 0], ["Rh", "2d", 0.5, 0, 0.5], ["Rh", "8l", 0, 0.1896, 0.3587], ["Sb", "4j", 0.5, 0, 0.2613]], "relaxed_in": "r²SCAN", "starting_structure": "a guess, made by putting other elements into a known structure and scaling its cell"}, "ground_state": {"method": "r²SCAN", "program": "our DFT code", "energy_above_hull_meV_per_atom": 127, "magnetic_order": "none"}, "notes_on_the_results": {"notes": ["Within 1.5 eV of the Fermi level the density of states, per eV and atom and averaged over about 0.1 eV, is highest (2.06) at the lower end of that range. Within 1.5 eV of the Fermi level it is lowest (0.35) at +0.75 eV."]}, "run_times": {"this_property": ["Our DFT code, r²SCAN single point with density of states, 2 runs (8 atoms, 10×10×10 k-mesh, 19×19×19 k-mesh for the density of states): 65 to 69 s each on 16 vCPUs.", "Of these, the runs added for the analysis of the shells (methods run: r²SCAN) used 17 vCPU-minutes.", "Of these, the runs added for the analysis of the Fermi level (methods run: r²SCAN) used 18 vCPU-minutes.", "A calculation may also rest on runs that weren't added for it."]}}